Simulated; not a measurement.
{"title": "Hf dissolved in tetragonal W₂N", "series": ["Guests in tetragonal W₂N, on the W site", "Hf in conducting nitrides, on a metal's site"], "method": "Plane-wave PAW DFT in our DFT code, in a neutral periodic cell of the ideal crystal, of fixed size, at 0 K, with no zero-point energy or spin–orbit coupling. The learned potential PET-MAD-S 1.6 proposed starting structures, and gives none of the values. r²SCAN relaxed them with quicker settings: a 2×2×2 k-mesh, a smearing of 0.2 eV, coarser grids, larger cores for a host's late metals, and plane waves that fade out around 390 eV. r²SCAN's energies are single points at those structures, on a 6×6×6 mesh (interpolated from a coarser one) with that cutoff at 510 eV and a search for lower electronic and magnetic states, and are extrapolated from a smearing of 0.1 eV to none. PBEsol, RPBE and optB86b-vdW gave single points on the coarse mesh, with spin only where r²SCAN has moments and with those structures stretched to each one's own lattice, and take r²SCAN's correction for the mesh.", "definitions": "A solution energy is that of putting one guest atom in the crystal, and is positive where that costs energy. The guest comes from hexagonal close-packed Hf. A removed host atom joins its own pure element (body-centred cubic W; N₂ gas), so energies for different sites aren't for one equilibrium. A relaxation volume is by how much the defect would swell the crystal at a fixed shape (which the bulk modulus also assumes), from the cell's pressure. The strain energy is roughly what that swelling would take off the solution energy, and hasn't been taken off.", "known_errors": "These solution energies haven't been checked against measurements. In tests, a final mesh 1.6 times as dense moved 9 solution energies by 0.03 eV on average (0.9% of their size, and 0.06 eV at most). Cells of twice the size moved 15 solution energies by 0.05 eV on average (1.4% of their size, and 0.19 eV at most). VASP in our DFT code's place moved 9 solution energies by 0.01 eV on average (0.3% of their size, and 0.03 eV at most).", "host": {"name": "tetragonal W₂N", "structure": "β-Mo₂N type, which is rock salt with ordered vacancies on half the nitrogen sites", "space_group": "I4_1/amd (141)", "r²SCAN lattice constants, Å": [4.288, 4.288, 7.86], "r²SCAN bulk modulus, GPa": 364, "supercell": "96 sites, at least 11.63 Å from their images", "formation energy, eV per atom": {"r²SCAN": -0.11, "PBEsol": -0.22, "RPBE": 0.06, "optB86b-vdW": -0.2}, "r²SCAN mean Bader charges, e": {"W": 0.84, "N": -1.68}}, "sites": {"on the W site": {"solution energy, eV": {"against pure W": {"r²SCAN": -2.31, "PBEsol": -2.2, "RPBE": -2.14, "optB86b-vdW": -2.21}}, "agreement": "r²SCAN, PBEsol, RPBE and optB86b-vdW put it from -2.31 to -2.14 eV, a spread of 7% of r²SCAN's value.", "in r²SCAN": {"guest's nearest atoms' distances, Å": {"N": [2.18, 2.19, 2.19]}, "guest's Bader charge, e": 1.63, "guest's Bader volume, Å³": 11.7, "guest's moment, μB": 0.0, "relaxation volume, Å³": 4.0, "those distances in the perfect crystal, Å": {"N": [2.11, 2.15, 2.15], "W": [2.72, 2.72]}, "guest's distance from the site, Å": 0.03, "largest move of a host atom, Å": 0.13, "strain energy of the fixed cell, eV": 0.02, "atoms around the guest (x y z from it, Å)": "N 0.00 0.00 -2.18; N 0.00 2.19 -0.07; N 0.00 -2.19 -0.07; W -2.26 0.00 1.75; W 2.26 0.00 1.75; W -2.16 0.00 -1.95; W 2.16 0.00 -1.95; W 0.00 -2.21 2.05; W 0.00 2.21 2.05; W 0.00 -2.14 -2.20; W 0.00 2.14 -2.20; W -2.16 2.17 -0.26; W 2.16 2.17 -0.26; W -2.16 -2.17 -0.26; W 2.16 -2.17 -0.26"}}}, "notes_on_the_results": {"doubts": ["In r²SCAN this ideal crystal would gain by forming vacancies at any chemical potentials, so a real one probably differs from it, and nothing is given for an equilibrium."]}, "run_times": ["r²SCAN relaxation of the perfect supercell, in our DFT code (96 atoms): 58 s on 16 vCPUs (AMD EPYC).", "r²SCAN single points at the full cutoff, on the fine mesh with a search for lower electronic states, and on the coarse mesh, in our DFT code (96 atoms): 834 s on 16 vCPUs (AMD EPYC).", "single points in PBEsol, RPBE, optB86b-vdW, in our DFT code (96 atoms): 110 s on 8 vCPUs (AMD EPYC).", "relaxations of a reference crystal or molecule in each functional, in our DFT code, 8 runs (1 to 6 atoms): 8 to 37 s each on 8 vCPUs (AMD EPYC).", "a search for single sites' forms with the learned potential PET-MAD-S 1.6, which only proposes structures (96 atoms): 58 s on 4 vCPUs (Intel Xeon).", "r²SCAN relaxations of one site, in our DFT code (96 atoms): 51 s on 8 vCPUs (AMD EPYC).", "r²SCAN single points at the full cutoff, on the fine mesh with a search for lower electronic states, and on the coarse mesh, in our DFT code (96 atoms): 47 s on one H100.", "single points in PBEsol, RPBE, optB86b-vdW, in our DFT code (96 atoms): 13 s on one H100."]}